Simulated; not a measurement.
{"film": "amorphous InGaZnO₄ of low density (4.75 g/cm³)", "defect": "an added N₂ molecule", "series": "N₂ molecules in amorphous InGaZnO₄ of low density (4.75 g/cm³), from site to site", "method": "Plane-wave PAW DFT in our DFT code, at the one k-point (¼, ¼, ¼) and at the film's own fixed lattice. r²SCAN found the structures, with the middle of a smooth cutoff at 330 eV in the searches and then at 540 eV. HSE06, DD-PBE0 and HISS are single points at those structures, at 510 eV. DD-PBE0 has 1/ε∞ = 0.337 of exact exchange, by the film's calculated ε∞, and HISS is a double range-separated hybrid. An even number of electrons was relaxed without spin, and then tested for a lower magnetic state in r²SCAN, but not in the hybrids. \"HSE06, relaxed\" is no single point, but has each structure converged again in HSE06. At each charge DFT relaxed starting structures about the site. Where a first round of those gave a form of the wanted sort, with an even number of electrons, a learned potential proposed more. The lowest form of that sort was taken, which needn't be the lowest in the cell. Where hops were searched, it then settled, step by step, into any lower minimum that it reaches with its charge kept, either over less than 0.2 eV or, if that minimum is no hop away, by a way no higher than its lowest hop. The film wasn't annealed about it. Only whole, neutral N₂ was searched. The first starts lay within about 3.5 Å of the chosen O, and were followed wherever they relaxed to. No dispersion correction was added, which would lower a molecule's energy in the film. Its turning and rattling are treated as harmonic vibrations, which is crude in a wide void. A hop moves the defect by over 1.5 Å, or changes which anions are bonded to each other. It keeps its charge all the way, and in r²SCAN has a barrier back of at least 0.15 eV. Ways on which the charge leaves for a band weren't aimed at, and don't count. A hop may only cross the void that it's in, and leaving that can take several times as much, so the lowest doesn't show how mobile it is. It starts beside its cell's widest void, so the barriers to leaving that are probably higher than those between narrower places. A hop's barrier is r²SCAN's highest saddle over the start, with no zero-point energy or correction for images. Where it has several, those within 0.1 eV of that one were tested too, and some lower ones, as where its prefactor is large. Its rate adds the waiting time over any of them that lengthens the wait by a quarter or more in some method. An untested one may still be the slowest. A rate is along that one way, and counts no time in any minimum but the start. A hop's end may fall further. A single hop may be undone, so these aren't the activation energies of diffusion. Climbing-image nudged elastic bands (NEBs) ran towards the likeliest neighbouring minima. A saddle was sought at each hump, and any that converged was relaxed down both sides, until saddles, or NEBs with no hump, joined the two ends, or a few rounds had run. The lowest hops found are given, with each sort of end in turn. Rates are from harmonic transition-state theory with quantum modes and no thermal expansion, times Skodje and Truhlar's tunnelling factor for a parabolic barrier. A prefactor is one saddle's rate divided by exp(−barrier/kT), so it includes the zero-point energy, which the barrier leaves out. Every method's rate has r²SCAN's prefactor, in which any other mode within 15 cm⁻¹ of zero counts as 15. The modes are the whole cell's, at the lower cutoff. Structures and charges are r²SCAN's. A way that was still unjoined after a few rounds of NEBs was dropped, unless those put it under every joined hop, in which case more were run. In, Ga and Zn count as bonded to O, F or N within 2.65, 2.35 and 2.5 Å, and to Cl within 0.35 more. Two anions are bonded within 2.1 Å, or 2.3 with Cl. A metal's count of O leaves out an added O₂. Its bond to O is broken or made if it passes that length by 0.15 Å on both sides.", "film's_making": "The film is modelled by 8 cubic, periodic and stoichiometric cells of 168 atoms, with no surface and no hydrogen of their own. A learned potential cooled each from a melt, at 10 K/ps from 1,900 to 700 K, in a swollen box that it then released, which left it less dense, with wider voids. r²SCAN relaxed the cells to zero pressure, though a cube keeps a shear stress of about 1 GPa, and aged them: it put a vacancy (neutral, and +2) or a proton at each O, or a hydride beside each metal atom, relaxed, undid that and relaxed again, and kept any form that was over 0.04 eV lower with no O–O or metal–metal bond. A wider search can still find lower ones. A sputtered or ALD film isn't made so, and its structure may differ.", "known_errors": "At 14 sites of seven such defects in two compositions, r²SCAN's search was repeated with about twice the starts and paths. Two, of F and Cl in an O's place, found lower starts and hadn't ended. Of the others' 14 lowest barriers, eight stayed within 0.05 eV, and six fell, by 3 to 23%, so a lower hop is often missed. Converged again in cells four times as large, in r²SCAN at the lower cutoff, 13 barriers moved by 0.06 eV (root mean square; 4% of their mean), and one of them by about 20%. Another, which moves 26 atoms, didn't converge there. At the same structures, 94 r²SCAN barriers, none of them O₂'s, differed in VASP by 0.05 eV (root mean square; 4% of their mean), and the oxide ion's by 9%. Against the RPA at the same structures, 131 barriers of F, Cl, N₂ and the oxide ion differed by 8% in r²SCAN, 4% in HSE06, 5% in DD-PBE0 and 14% in HISS (root mean squares, over their mean of 1.3 eV). These defects' prefactors weren't tested, and nor was the harmonic approximation.", "lab_check": "We know of no measured barrier or rate that is surely this defect's, so these values are unchecked.", "cell": {"atoms": "In24 Ga24 Zn24 O96", "side_Å": 13.92, "film's_density_g/cm³": 4.75}, "site": "cell 1, site 89, an O that was chosen beside its cell's widest void", "charges": [{"charge": "0", "start": {"it_is": "an N₂ molecule", "bonds": ["N–N at 1.092 Å"], "its_anions": [{"atom": "N", "its_metals_(and_how_many_O_each_has)": "none", "Bader_charge_e": 0.05}, {"atom": "N", "its_metals_(and_how_many_O_each_has)": "none", "Bader_charge_e": -0.05}]}, "search": "84 relaxations at neighbouring places, 21 NEBs and 12 saddles, some of which may be the same", "hops": "None with a converged saddle, and its charge and spin kept all the way, was found within about 4 eV, which doesn't show that there is none.", "notes": ["It also shifts to and from a neighbouring place, over less than 0.2 eV and with too low a barrier back to count as a hop."]}], "note_on_the_runs": "A run of rough relaxations has up to four, with the time of all and the steps of the longest.", "run_times": ["rough r²SCAN relaxations of a search, in our DFT code, 21 runs (170 atoms): 890 to 5,233 s each on 4 vCPUs (AMD EPYC, AMD EPYC 9755, Intel Xeon).", "rough r²SCAN bands, with their saddles and descents, in our DFT code, 21 runs (170 atoms): 191 to 10,763 s each on 4 vCPUs (AMD EPYC, AMD EPYC 9755, Intel Xeon)."]}